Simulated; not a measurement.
{"material": "C2/m Nb₂Se(001) on P6₃/mmc MoTe₂(0001)", "family": "metals on semiconductors and insulators", "design": {"substrate": "MoTe2", "film": "Nb2Se", "fit": 1}, "method": "One abrupt interface between two stoichiometric slabs in vacuum, at 0 K, with the film strained to the substrate. Indices are on the axes of each space group's standard setting. Each crystal was relaxed beforehand in r²SCAN+rVV10 in VASP. The learned potential PET-MAD ranked its faces and endings, and with D3 chose the arrangement, and but for magnetic metals and some other magnets set the film's thinning and inner displacements and each slab's far face, which DFT holds as they are. r²SCAN+rVV10 in our DFT code (PAW, 480 eV, dipole correction) relaxed up to 6 Å on each side of the interface, and the same atoms of each slab alone, for up to three pairs of endings. The values are those of the pair with the highest work of separation less the cost of its two cuts, which is the potential's less what the bare slabs gain in DFT. Band edges are those of the unstrained bulk crystals in HSE06, plus any spin–orbit shift from r²SCAN in VASP, lined up by the atoms' potentials in each slab's middle, and followed to the interface along any field there.", "check_against_measurements": {"summary": "The barriers were compared with published measurements on 249 pairs, whatever face was measured and with a pair's two barriers related by its measured gap, and were 0.45 eV off for electrons and 0.53 for holes (root mean square), with the largest misses on wide gaps. Their differences between two substrates under one metal beat predicting none, though for electrons only narrowly without the gaps of over 5 eV, but those between two metals on one substrate didn't: they were 0.44 eV off against 0.38, though 70% of those measured at 0.2 eV or more had the right sign. The works were compared with those of 62 pairs, mostly from liquid drops on ceramics or glass and then raised by 28% (the median by which the solid metals' calculated surface energies exceed their liquids' measured surface tensions), and were 0.76 J/m² too high on average, most of all on nitrides, SiC and diamond, and their differences were worse than predicting none (1.04 against 0.54 J/m²). The dipole is unchecked. Where two metals' barriers were calculated to differ by 0.65 eV or more, the measured difference was typically a third of that, so a ranking of metals is the calculation's, and may not hold in real contacts. The 25 electron barriers that were calculated at 0.6 eV or less, with 1.5 eV or more for holes, were 0.5 eV too low on average. About a fifth of the library was added after this comparison: most of its magnets, ordered alloys and semimetals, every crystal of over 24 atoms, and those with Pr, Nd or a noble gas. Eleven electron barriers with those metals, seven of them Cr's, were then 0.77 eV off, or 0.43 without Cr on BN, which was 2.2 eV too low. Three more were stopped unfinished.", "properties": {"electron barrier": {"bar": "missed, with an error in a change of substrate of 0.63 eV, against a bar of 0.40 and 1.31 for predicting no change", "least_change_taken_as_resolved": "0.65 eV"}, "hole barrier": {"bar": "missed, with an error in a change of substrate of 0.80 eV, against a bar of 0.40 and 1.71 for predicting no change", "least_change_taken_as_resolved": "0.8 eV"}}, "failed": {"a barrier's change between two metals on one substrate": "an error of 0.44 eV, against a bar of 0.40 and 0.38 for predicting no change", "work of separation": "an error in a change of 1.04 J/m², against a bar of 0.45 and 0.54 for predicting no change"}}, "known_limit": "Against measurements of liquid metals on crystals with a gap, this method's works of separation did worse than predicting no change. They are those of ideal, clean faces, and can be many times the measured ones, above all on diamond, SiC and nitrides.", "warnings": ["Nothing tests how far the two crystals would react in time, or whether this interface could be grown. Other faces, endings or oxygen contents can give very different values."], "substrate": {"formula": "MoTe2", "space_group": "P6_3/mmc", "lattice_lengths_A": [3.546, 3.546, 14.239], "face": "(0001)", "cells_in_the_ending": 1, "outer_planes_before_relaxing": "Te, Mo at 1.8 Å", "on_the_relaxed_bare_face": "each element's outermost atom lies at a depth of 0.0 Å for Te and 1.8 Å for Mo", "hse06_gap_eV": 1.21, "r2scan_rvv10_gap_without_spin_orbit_coupling_eV": 0.9, "spin_orbit_coupling_included": true, "bare_ionisation_energy_eV": 5.14, "bare_electron_affinity_eV": 3.93}, "film": {"formula": "Nb2Se", "space_group": "C2/m", "lattice_lengths_A": [13.995, 3.426, 9.312], "face": "(001)", "cells_in_the_ending": 1, "outer_planes_before_relaxing": "NbSe, Se at 0.6 Å, Nb₂ at 2.3 Å, Nb at 2.6 Å", "on_the_relaxed_bare_face": "each element's outermost atom lies at a depth of 0.0 Å for Se and 0.3 Å for Nb", "note": "The lattice lengths are the unstrained crystal's, and the bare levels the strained film's.", "bare_work_function_eV": 3.69}, "fit": "3 cells of Nb₂Se(001) on 7 of MoTe₂(0001), with [010] along [11-20], in 76.2 Å² and 156 atoms; the film is strained by +3.5% and +2.4% in the plane and −2.4% along its normal", "values": {"electron_barrier_eV": 0.2, "hole_barrier_eV": 1.01, "work_of_separation_J_per_m2": 0.54, "shortest_distance_across_A": 3.13, "interface_dipole_eV": -0.44}, "standard_errors": {}, "definitions": {"electron_barrier_eV": "The substrate's conduction edge less the Fermi level.", "hole_barrier_eV": "The Fermi level less the substrate's valence edge.", "work_of_separation_J_per_m2": "The energy to part the interface into two relaxed slabs, with the film still strained.", "shortest_distance_across_A": "The shortest distance between an atom of the substrate and one of the film.", "interface_dipole_eV": "How far joining raises the film's levels against the substrate's, from where a common vacuum level puts them."}, "search": ["the learned potential PET-MAD, with D3's dispersion, relaxed 32 placings, and has a work of separation of 0.67 J/m² for this one", "MoTe₂ ends, before relaxing and in one cell of its face, in Te, Mo at 1.8 Å", "Nb₂Se ends, before relaxing and in one cell of its face, in NbSe, Se at 0.6 Å, Nb₂ at 2.3 Å, Nb at 2.6 Å"], "other_endings": [], "bonding": "shortest distance across 3.13 Å (Nb–Te, the film's atom first); contacts within 1.17 times their covalent radii and 0.7 Å of both atoms' shortest: Nb–Te 3.9 per nm² at 3.13–3.26 Å", "structure": {"cell_A": [[3.546, 0.0, 0.0], [-1.773, 21.495, 0.0], [0.0, 0.0, 57.6]], "symbols": "Te Mo Te Te Mo Te Te Mo Te Te Mo Te Te Mo Te Te Mo Te Te Mo Te Te Mo Te Te Mo Te Te Mo Te Te Mo Te Te Mo Te Te Mo Te Te Mo Te Te Mo Te Te Mo Te Te Mo Te Te Mo Te Te Mo Te Te Mo Te Te Mo Te Te Mo Te Te Mo Te Te Mo Te Te Mo Te Te Mo Te Te Mo Te Te Mo Te Nb Se Se Nb Nb Nb Nb Nb Nb Se Se Nb Nb Se Se Nb Nb Nb Nb Nb Nb Se Se Nb Nb Se Se Nb Nb Nb Nb Nb Nb Se Se Nb Nb Se Se Nb Nb Nb Nb Nb Nb Se Se Nb Nb Se Se Nb Nb Nb Nb Nb Nb Se Se Nb Nb Se Se Nb Nb Nb Nb Nb Nb Se Se Nb", "substrate_atoms": 84, "positions_from_the_learned_potential_A": [[1.77, 1.02, 7.03], [-0.01, 2.05, 8.82], [1.77, 1.02, 10.61], [0.0, 2.05, 14.09], [1.77, 1.02, 15.89], [0.0, 2.05, 17.68], [1.77, 1.02, 21.21], [0.0, 2.05, 23.01], [1.77, 1.02, 24.8], [0.0, 2.07, 28.43], [1.76, 0.97, 30.18], [-0.01, 1.97, 31.98], [-0.0, 4.09, 7.03], [1.77, 5.12, 8.82], [-0.01, 4.09, 10.61], [1.77, 5.12, 14.09], [0.0, 4.09, 15.89], [1.77, 5.12, 17.68], [0.0, 4.09, 21.21], [1.77, 5.12, 23.01], [0.0, 4.09, 24.8], [1.86, 5.11, 28.46], [0.1, 4.1, 30.26], [1.91, 5.16, 32.05], [1.77, 7.17, 7.03], [-0.01, 8.19, 8.82], [1.77, 7.16, 10.61], [0.0, 8.19, 14.09], [1.77, 7.17, 15.89], [0.0, 8.19, 17.68], [1.77, 7.17, 21.21], [0.0, 8.19, 23.01], [1.77, 7.17, 24.8], [0.03, 8.16, 28.41], [1.81, 7.18, 30.22], [0.03, 8.28, 31.97], [-0.0, 10.24, 7.03], [1.77, 11.26, 8.82], [-0.01, 10.24, 10.61], [1.77, 11.26, 14.09], [0.0, 10.24, 15.89], [1.77, 11.26, 17.68], [0.0, 10.24, 21.21], [1.77, 11.26, 23.01], [0.0, 10.24, 24.8], [1.75, 11.2, 28.26], [-0.03, 10.28, 30.12], [1.71, 11.42, 31.85], [1.77, 13.31, 7.03], [-0.01, 14.33, 8.82], [1.77, 13.31, 10.61], [0.0, 14.33, 14.09], [1.77, 13.31, 15.89], [0.0, 14.33, 17.68], [1.77, 13.31, 21.21], [0.0, 14.33, 23.01], [1.77, 13.31, 24.8], [-0.0, 14.3, 28.09], [1.77, 13.33, 29.92], [0.01, 14.38, 31.69], [-0.0, 16.38, 7.03], [1.77, 17.4, 8.82], [-0.01, 16.38, 10.61], [1.77, 17.4, 14.09], [0.0, 16.38, 15.89], [1.77, 17.4, 17.68], [0.0, 16.38, 21.21], [1.77, 17.4, 23.01], [0.0, 16.38, 24.8], [1.78, 17.47, 28.11], [0.01, 16.36, 29.84], [1.79, 17.31, 31.64], [1.77, 19.45, 7.03], [-0.01, 20.47, 8.82], [1.77, 19.45, 10.61], [0.0, 20.47, 14.09], [1.77, 19.45, 15.89], [0.0, 20.47, 17.68], [1.77, 19.45, 21.21], [0.0, 20.47, 23.01], [1.77, 19.45, 24.8], [-0.03, 20.53, 28.27], [1.74, 19.44, 30.02], [-0.06, 20.33, 31.9], [1.19, 4.98, 50.32], [2.97, 6.97, 50.57], [2.97, 2.98, 50.15], [1.19, 7.8, 48.61], [2.97, 5.3, 48.34], [1.19, 2.95, 48.15], [-0.57, 7.71, 46.33], [1.2, 5.42, 46.14], [2.97, 2.9, 45.9], [1.2, 7.67, 44.37], [1.2, 3.69, 43.99], [2.97, 5.69, 43.87], [1.2, 4.56, 41.52], [2.97, 6.56, 41.4], [2.97, 2.58, 41.03], [1.2, 7.36, 39.5], [2.97, 4.83, 39.25], [1.2, 2.56, 39.08], [-0.6, 7.28, 37.25], [1.18, 4.96, 37.06], [2.95, 2.48, 36.82], [1.16, 7.24, 35.27], [1.15, 3.24, 34.91], [2.89, 5.23, 34.99], [1.19, 19.31, 50.32], [-0.58, 21.3, 50.57], [-0.58, 17.31, 50.15], [2.96, 0.63, 48.61], [-0.58, 19.63, 48.34], [1.19, 17.28, 48.15], [1.2, 0.54, 46.33], [1.2, 19.75, 46.14], [-0.58, 17.23, 45.9], [2.97, 0.51, 44.37], [1.2, 18.03, 43.99], [-0.57, 20.02, 43.87], [1.2, 18.89, 41.52], [-0.58, 20.89, 41.4], [-0.57, 16.91, 41.03], [2.97, 0.19, 39.5], [-0.57, 19.16, 39.25], [1.2, 16.89, 39.07], [1.21, 0.13, 37.25], [1.2, 19.31, 37.05], [-0.57, 16.81, 36.81], [2.99, 0.13, 35.27], [1.2, 17.62, 34.9], [-0.54, 19.63, 34.97], [-0.58, 12.15, 50.32], [1.19, 14.13, 50.57], [1.19, 10.15, 50.15], [-0.58, 14.96, 48.61], [1.19, 12.47, 48.34], [-0.58, 10.12, 48.15], [1.2, 14.87, 46.33], [-0.58, 12.59, 46.14], [1.2, 10.06, 45.9], [-0.57, 14.84, 44.37], [-0.58, 10.86, 43.99], [1.2, 12.85, 43.87], [-0.57, 11.73, 41.52], [1.2, 13.72, 41.4], [1.2, 9.74, 41.03], [-0.58, 14.52, 39.5], [1.2, 12.0, 39.25], [-0.57, 9.72, 39.08], [1.21, 14.45, 37.23], [-0.56, 12.11, 37.03], [1.21, 9.62, 36.83], [-0.56, 14.38, 35.25], [-0.54, 10.36, 34.91], [1.23, 12.34, 34.96]], "relaxed_positions_A": [[1.77, 1.02, 7.03], [-0.01, 2.05, 8.82], [1.77, 1.02, 10.61], [0.0, 2.05, 14.09], [1.77, 1.02, 15.89], [0.0, 2.05, 17.68], [1.77, 1.02, 21.21], [0.0, 2.05, 23.01], [1.77, 1.02, 24.8], [0.01, 2.07, 28.4], [1.76, 0.98, 30.16], [-0.0, 1.97, 31.96], [-0.0, 4.09, 7.03], [1.77, 5.12, 8.82], [-0.01, 4.09, 10.61], [1.77, 5.12, 14.09], [0.0, 4.09, 15.89], [1.77, 5.12, 17.68], [0.0, 4.09, 21.21], [1.77, 5.12, 23.01], [0.0, 4.09, 24.8], [1.88, 5.12, 28.45], [0.12, 4.09, 30.24], [1.94, 5.15, 32.03], [1.77, 7.17, 7.03], [-0.01, 8.19, 8.82], [1.77, 7.16, 10.61], [0.0, 8.19, 14.09], [1.77, 7.17, 15.89], [0.0, 8.19, 17.68], [1.77, 7.17, 21.21], [0.0, 8.19, 23.01], [1.77, 7.17, 24.8], [0.03, 8.19, 28.41], [1.83, 7.19, 30.22], [0.03, 8.27, 31.98], [-0.0, 10.24, 7.03], [1.77, 11.26, 8.82], [-0.01, 10.24, 10.61], [1.77, 11.26, 14.09], [0.0, 10.24, 15.89], [1.77, 11.26, 17.68], [0.0, 10.24, 21.21], [1.77, 11.26, 23.01], [0.0, 10.24, 24.8], [1.74, 11.2, 28.3], [-0.04, 10.29, 30.16], [1.7, 11.44, 31.89], [1.77, 13.31, 7.03], [-0.01, 14.33, 8.82], [1.77, 13.31, 10.61], [0.0, 14.33, 14.09], [1.77, 13.31, 15.89], [0.0, 14.33, 17.68], [1.77, 13.31, 21.21], [0.0, 14.33, 23.01], [1.77, 13.31, 24.8], [0.0, 14.3, 28.11], [1.77, 13.34, 29.95], [0.01, 14.4, 31.7], [-0.0, 16.38, 7.03], [1.77, 17.4, 8.82], [-0.01, 16.38, 10.61], [1.77, 17.4, 14.09], [0.0, 16.38, 15.89], [1.77, 17.4, 17.68], [0.0, 16.38, 21.21], [1.77, 17.4, 23.01], [0.0, 16.38, 24.8], [1.78, 17.46, 28.1], [0.02, 16.37, 29.85], [1.8, 17.32, 31.65], [1.77, 19.45, 7.03], [-0.01, 20.47, 8.82], [1.77, 19.45, 10.61], [0.0, 20.47, 14.09], [1.77, 19.45, 15.89], [0.0, 20.47, 17.68], [1.77, 19.45, 21.21], [0.0, 20.47, 23.01], [1.77, 19.45, 24.8], [-0.04, 20.53, 28.26], [1.73, 19.43, 30.01], [-0.07, 20.33, 31.89], [1.19, 5.02, 50.35], [2.96, 7.0, 50.6], [2.96, 3.01, 50.18], [1.18, 7.83, 48.64], [2.96, 5.33, 48.37], [1.19, 2.99, 48.18], [-0.58, 7.74, 46.36], [1.19, 5.45, 46.17], [2.96, 2.93, 45.93], [1.19, 7.71, 44.4], [1.19, 3.73, 44.02], [2.96, 5.72, 43.9], [1.19, 4.6, 41.55], [2.96, 6.59, 41.44], [2.96, 2.61, 41.06], [1.19, 7.39, 39.53], [2.96, 4.87, 39.28], [1.19, 2.58, 39.1], [-0.6, 7.27, 37.28], [1.17, 4.96, 37.1], [2.94, 2.46, 36.89], [1.16, 7.22, 35.29], [1.14, 3.23, 34.94], [2.88, 5.21, 35.02], [1.19, 19.35, 50.35], [-0.59, 21.33, 50.6], [-0.59, 17.34, 50.18], [2.96, 0.67, 48.64], [-0.59, 19.66, 48.37], [1.19, 17.32, 48.18], [1.19, 0.57, 46.36], [1.19, 19.78, 46.17], [-0.59, 17.26, 45.93], [2.96, 0.54, 44.4], [1.19, 18.06, 44.02], [-0.58, 20.05, 43.9], [1.19, 18.93, 41.55], [-0.58, 20.92, 41.44], [-0.58, 16.94, 41.06], [2.96, 0.23, 39.53], [-0.58, 19.2, 39.28], [1.19, 16.92, 39.09], [1.19, 0.12, 37.28], [1.19, 19.31, 37.09], [-0.58, 16.81, 36.88], [2.98, 0.11, 35.28], [1.2, 17.61, 34.93], [-0.55, 19.61, 35.0], [-0.59, 12.18, 50.35], [1.19, 14.17, 50.6], [1.19, 10.18, 50.18], [-0.59, 15.0, 48.64], [1.18, 12.5, 48.37], [-0.59, 10.15, 48.18], [1.19, 14.91, 46.36], [-0.58, 12.62, 46.17], [1.19, 10.1, 45.93], [-0.58, 14.87, 44.4], [-0.59, 10.89, 44.02], [1.19, 12.89, 43.9], [-0.58, 11.76, 41.55], [1.19, 13.75, 41.44], [1.19, 9.78, 41.06], [-0.58, 14.56, 39.53], [1.19, 12.03, 39.28], [-0.58, 9.75, 39.1], [1.2, 14.45, 37.26], [-0.57, 12.11, 37.07], [1.2, 9.6, 36.89], [-0.57, 14.35, 35.28], [-0.54, 10.34, 34.94], [1.23, 12.32, 34.99]], "largest_force_eV_per_A": 0.039}, "run_times": ["structure search with the learned potential PET-MAD and D3 (156 atoms): 184 s on 16 vCPUs (AMD EPYC).", "r²SCAN+rVV10 potentials and edges of a bulk crystal in our DFT code (6 atoms): 4 s on 16 vCPUs (AMD EPYC).", "HSE06 band edges of a bulk crystal in our DFT code (6 atoms): 31 s on 16 vCPUs (Intel Xeon).", "r²SCAN+rVV10 relaxation of a slab in our DFT code, 3 runs (72 to 156 atoms): 127 to 2,205 s each on 16 vCPUs (AMD EPYC, Intel Xeon).", "r²SCAN+rVV10 single point of a slab in our DFT code (156 atoms): 429 s on 60 vCPUs (AMD EPYC).", "r²SCAN+rVV10 single point of a slab in our DFT code, 2 runs (72 to 84 atoms): 90 to 164 s each on 16 vCPUs (AMD EPYC)."]}